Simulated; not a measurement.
{"formula": "RaSrGa4O8", "space_group": "Imm2", "property": "Bader charges", "method": {"name": "r²SCAN, with Bader's analysis of the density", "program": "our DFT code", "known_error": "In our tests on over 100 crystals, our DFT code's and VASP's mean charges of an element differed by 0.01 e in the median, and by about 0.3 e at most, in perchlorates, where our DFT code's match a calculation with all the electrons."}, "notes": ["A Bader charge is not an oxidation state: in a salt it's usually smaller, and in an alloy it also counts how the atoms share the space.", "Our own script averages the atoms' charges, and gives any maximum of the density on a bond between two like atoms of a non-metal or metalloid to those atoms.", "The values leave out spin–orbit coupling.", "The remaining notes are on the crystal's structure and ground state.", "Nearly all the compounds of Ra from which the hull is built are copies of like elements' compounds, so a missing competing phase is likelier than usual.", "The gap in r²SCAN is typically 20 to 30% too narrow, by our tests."], "structure": {"cell": {"a": 8.526, "b": 9.352, "c": 5.238}, "sites": [["Ra", "2a", 0, 0, 0], ["Sr", "2b", 0, 0.5, 0.43], ["Ga", "8e", 0.2049, 0.3324, 0.9541], ["O", "4c", 0.2053, 0, 0.5683], ["O", "4d", 0, 0.3238, 0.0643], ["O", "8e", 0.2103, 0.3287, 0.6023]], "relaxed_in": "r²SCAN", "starting_structure": "a guess, made by putting other elements into another crystal's structure, with its cell estimated from like compounds, by learned potentials and a fit to DFT's volumes"}, "values": {"mean_charges_e": {"Ra": 1.68, "Sr": 1.66, "Ga": 1.9, "O": -1.37}, "mean_basin_volumes_Å3": {"Ra": 28.8, "Sr": 16.8, "Ga": 8.9, "O": 16.0}}, "ground_state": {"method": "r²SCAN", "program": "our DFT code", "energy_above_hull_meV_per_atom": 0, "magnetic_order": "none"}, "run_times": {"this_property": ["Our DFT code, r²SCAN single point with Bader charges (14 atoms, 180 k-points): 66 s on 4 vCPUs (Intel Xeon)."]}}